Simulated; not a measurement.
{"material": "amorphous Si₇₈Sc₁₃Ti₉ oxide", "family": "silicate, aluminate and oxynitride glasses", "design": {"Al": 0, "Mg": 0, "Sr": 0, "La": 0, "Y": 0, "Sc": 13, "Ta": 0, "Ti": 9, "nitrogen": 0}, "nominal_atomic_percent": {"Si": 26.58, "Sc": 4.43, "Ti": 3.07, "O": 65.93}, "method": "One small cell of this glass, which a learned potential quenched from the melt. r²SCAN in the DFT code relaxed the atoms without spin, in a cell whose volume the potential had set, and HSE06 was run on the result. A gap lies between a cell's highest filled and lowest empty levels at Γ, so tail and defect states count. The formation energy is from the elements' crystals and O₂ and N₂ molecules, with no correction. The quench is many orders of magnitude faster than any real melt's, and the glass has no hydrogen or pores, so a deposited film may be denser or lighter. This composition may crystallise or unmix when it is really melted.", "check_against_measurements": "None of these values has been checked against measurements.", "atoms_in_the_cell": {"O": 52, "Sc": 4, "Si": 21, "Ti": 2}, "shows_crystalline_order": false, "formation_energy_ev_per_atom": -3.037, "r2scan_gap_ev": 4.007, "hse06_gap_ev": 5.297, "relaxation": {"converged": true, "steps": 9, "energy_change_ev": -0.104, "largest_force_left_ev_per_angstrom": 0.04}, "structure_from_the_learned_potential": {"cubic_cell_side_angstrom": 10.576, "positions_angstrom": {"O": [[7.345, 8.205, 3.494], [8.192, 1.466, 6.502], [2.627, 4.998, 7.407], [0.557, 2.916, 0.258], [6.653, 1.949, 3.281], [3.83, 9.55, 9.887], [7.662, 3.991, 7.439], [8.096, 5.16, 9.919], [4.652, 9.457, 6.323], [2.513, 4.669, 0.109], [2.509, 8.155, 2.902], [8.342, 3.731, 2.325], [0.011, 0.347, 0.432], [8.889, 6.017, 6.428], [2.169, 3.704, 5.101], [7.133, 6.486, 1.474], [1.684, 9.504, 8.267], [6.84, 5.663, 4.009], [2.535, 1.19, 0.014], [6.231, 3.088, 5.754], [9.549, 8.776, 9.558], [4.397, 3.309, 3.748], [4.985, 7.263, 2.885], [6.488, 1.935, 8.504], [9.44, 9.257, 2.383], [10.466, 6.092, 9.088], [3.747, 7.718, 7.892], [0.839, 1.352, 8.687], [0.055, 7.888, 6.981], [2.915, 10.186, 4.427], [9.138, 1.229, 2.465], [8.699, 9.998, 4.882], [4.876, 1.112, 5.134], [10.553, 0.183, 6.57], [3.593, 7.37, 5.194], [2.051, 3.412, 2.425], [1.058, 10.511, 2.731], [9.764, 7.619, 4.455], [7.386, 2.044, 0.614], [5.145, 1.025, 0.038], [7.124, 7.879, 9.243], [2.682, 0.698, 6.74], [3.596, 10.317, 1.862], [0.832, 5.856, 5.535], [5.114, 5.781, 9.705], [5.838, 6.909, 6.491], [8.245, 9.615, 7.457], [0.253, 3.835, 7.086], [7.417, 10.423, 9.81], [2.055, 7.516, 9.685], [0.245, 5.19, 1.477], [3.052, 5.57, 3.395]], "Sc": [[8.912, 5.168, 1.239], [9.419, 4.747, 8.091], [6.978, 5.408, 5.944], [3.155, 5.676, 9.179]], "Si": [[6.625, 1.236, 10.006], [7.866, 2.218, 2.182], [3.785, 0.253, 0.344], [2.926, 8.657, 8.931], [1.379, 4.109, 1.083], [8.82, 8.778, 3.815], [10.172, 6.846, 5.824], [4.535, 7.827, 6.429], [3.777, 0.089, 5.673], [8.938, 0.02, 6.364], [2.902, 3.985, 3.684], [1.492, 4.562, 6.337], [10.184, 0.08, 1.995], [3.528, 7.08, 3.595], [8.068, 9.181, 9.015], [2.489, 9.787, 2.943], [0.97, 1.462, 10.296], [5.545, 2.372, 4.398], [6.56, 6.868, 2.996], [1.281, 0.362, 7.499], [7.112, 2.517, 7.094]], "Ti": [[6.717, 6.34, 10.139], [0.277, 7.766, 8.801]]}}, "structure_relaxed_by_dft": {"cubic_cell_side_angstrom": 10.576, "positions_angstrom": {"O": [[7.316, 8.232, 3.526], [8.206, 1.469, 6.527], [2.64, 5.029, 7.392], [0.568, 2.877, 0.301], [6.656, 1.977, 3.285], [3.826, 9.483, 9.921], [7.659, 3.985, 7.458], [8.111, 5.201, 9.975], [4.639, 9.499, 6.329], [2.511, 4.623, 0.053], [2.491, 8.151, 2.906], [8.352, 3.731, 2.291], [10.547, 0.327, 0.428], [8.91, 5.992, 6.435], [2.189, 3.72, 5.1], [7.143, 6.521, 1.502], [1.712, 9.511, 8.262], [6.857, 5.684, 4.031], [2.516, 1.12, 0.013], [6.234, 3.076, 5.768], [9.523, 8.74, 9.537], [4.43, 3.373, 3.763], [4.983, 7.276, 2.898], [6.492, 1.915, 8.507], [9.416, 9.255, 2.4], [10.47, 6.087, 9.04], [3.789, 7.72, 7.885], [0.818, 1.354, 8.696], [0.036, 7.895, 6.974], [2.878, 10.172, 4.436], [9.128, 1.228, 2.463], [8.71, 10.016, 4.89], [4.83, 1.138, 5.094], [10.547, 0.17, 6.596], [3.619, 7.398, 5.199], [2.095, 3.426, 2.415], [1.049, 10.504, 2.701], [9.717, 7.605, 4.458], [7.371, 2.016, 0.611], [5.13, 0.987, 0.028], [7.063, 7.886, 9.211], [2.658, 0.744, 6.725], [3.605, 10.293, 1.88], [0.847, 5.88, 5.525], [5.157, 5.756, 9.697], [5.876, 6.96, 6.479], [8.214, 9.603, 7.443], [0.277, 3.86, 7.079], [7.423, 10.402, 9.817], [2.061, 7.467, 9.625], [0.273, 5.184, 1.449], [3.048, 5.595, 3.395]], "Sc": [[8.936, 5.215, 1.279], [9.432, 4.723, 8.075], [6.994, 5.442, 5.952], [3.19, 5.645, 9.166]], "Si": [[6.613, 1.208, 10.003], [7.861, 2.227, 2.171], [3.778, 0.196, 0.347], [2.934, 8.631, 8.917], [1.398, 4.1, 1.074], [8.795, 8.789, 3.834], [10.172, 6.845, 5.817], [4.562, 7.863, 6.43], [3.747, 0.11, 5.665], [8.936, 0.014, 6.383], [2.917, 4.012, 3.682], [1.512, 4.589, 6.325], [10.162, 0.068, 1.993], [3.526, 7.101, 3.606], [8.047, 9.153, 9.0], [2.475, 9.778, 2.941], [0.958, 1.426, 10.311], [5.546, 2.398, 4.398], [6.551, 6.889, 3.015], [1.283, 0.36, 7.512], [7.117, 2.516, 7.107]], "Ti": [[6.717, 6.357, 10.169], [0.274, 7.74, 8.778]]}}, "run_times": ["a learned potential's quench at 7 K/ps in LAMMPS, 4 melts to a run, 4 runs (399 atoms): 3,523 to 4,602 s each on 4 vCPUs (AMD EPYC).", "a learned potential's quench of 6 small cells in LAMMPS (79 atoms): 193 s on 4 vCPUs (AMD EPYC).", "r²SCAN relaxation, 6 runs (79 to 82 atoms): 66 to 145 s each on 16 vCPUs (Intel Xeon).", "r²SCAN single point, 6 runs (79 to 82 atoms): 7 to 21 s each on 16 vCPUs (Intel Xeon).", "HSE06 single point, 6 runs (79 to 82 atoms): 18 to 39 s each on 16 vCPUs (Intel Xeon)."]}